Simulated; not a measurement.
{"formula": "Ti13Te24", "space_group": "P-1", "property": "orbital make-up of the electronic states", "method": {"name": "r²SCAN+rVV10, with Löwdin's projections of the states", "program": "our DFT code", "known_error": "In our tests on 61 crystals, our DFT code and VASP agreed within 0.05 eV on a centre and 1 point on a share nine times in ten, but another choice of orbitals often changes a share by 10 to 60% of itself, and typically moves a centre by 0.1 eV, or by 0.3 for an early metal's d and 0.7 for a metal's p."}, "notes": ["Our DFT code projects the states on free atoms' orbitals, made orthogonal by Löwdin's method, and our own script averages over energy, so counts and shares are approximate.", "A shell's centre is the mean energy of the middle 80% of its filled states, over all its element's atoms, and its marks are the means around their 10% and 90% points. Its count includes its share of the bonds, so a formally empty shell has one too.", "Energies are from the Fermi level, and states are counted down to −17 eV. A shell may have gaps between its marks, so its centre is a mean and needn't be a level. Weight in a distant band can pull a mark far out, and the centre too.", "Densities of states are of both spins, and are converged to about 5%, except beside narrow peaks and in dips. Those at the Fermi level are averaged over about 0.1 eV, so beside a steep edge they take in its tail.", "The rest of the states lies in shells that aren't named, such as most elements' outer s, or in no orbital, as between the atoms. Most metals' empty p shells aren't projected on, so their neighbours' counts and shares take in part of that weight.", "These states are calculated without spin–orbit coupling, which would split Te 5p."], "values": {"filled_shells": {"Ti 3d": {"electrons_per_atom": 2.8, "centre_eV": -2.37, "lower_mark_eV": -5.8, "upper_mark_eV": -0.5}, "Te 5s": {"electrons_per_atom": 1.8, "centre_eV": -11.38, "lower_mark_eV": -12.3, "upper_mark_eV": -8.8}, "Te 5p": {"electrons_per_atom": 4.4, "centre_eV": -3.02, "lower_mark_eV": -4.9, "upper_mark_eV": -1.3}}, "states_at_the_fermi_level_per_eV_per_atom": 0.51, "mean_states_per_eV_per_atom_in_ranges_from_the_fermi_level": {"−1.5 to 0 eV": 0.41, "−0.3 to 0 eV": 0.43, "0 to 0.3 eV": 0.69, "0 to 1.5 eV": 1.23}, "shares_at_the_fermi_level_percent": {"Ti 3d": 76, "Te 5p": 19, "Te 5s": 1, "the rest": 4}, "states_at_the_fermi_level_per_eV_per_atom_of_its_element": {"Ti 3d": 1.11, "Te 5s": 0.008, "Te 5p": 0.15}}, "structure": {"cell": {"a": 10.04, "b": 10.041, "c": 11.442, "alpha": 67.71, "beta": 67.64, "gamma": 82.22}, "sites": [["Ti", "1a", 0, 0, 0], ["Ti", "1c", 0, 0.5, 0], ["Ti", "1d", 0.5, 0, 0], ["Ti", "2i", 0.0015, 0.4997, 0.6616], ["Ti", "2i", 0.2382, 0.2391, 0.8402], ["Ti", "2i", 0.2444, 0.2572, 0.1692], ["Ti", "2i", 0.2455, 0.2537, 0.4983], ["Ti", "2i", 0.4933, 0.0053, 0.3325], ["Te", "2i", 0.0485, 0.7085, 0.7465], ["Te", "2i", 0.0499, 0.7129, 0.4131], ["Te", "2i", 0.0577, 0.7093, 0.0784], ["Te", "2i", 0.2034, 0.0319, 0.0956], ["Te", "2i", 0.2017, 0.039, 0.4192], ["Te", "2i", 0.2047, 0.0297, 0.7485], ["Te", "2i", 0.2937, 0.4571, 0.5855], ["Te", "2i", 0.2939, 0.4569, 0.9128], ["Te", "2i", 0.2957, 0.4638, 0.2486], ["Te", "2i", 0.4591, 0.7864, 0.9194], ["Te", "2i", 0.4603, 0.7882, 0.5813], ["Te", "2i", 0.4626, 0.7889, 0.2505]], "relaxed_in": "r²SCAN+rVV10", "starting_structure": "a guess, made by putting other elements into another crystal's structure, and relaxing or resizing it with learned potentials"}, "ground_state": {"method": "r²SCAN+rVV10", "program": "our DFT code", "energy_above_hull_meV_per_atom": 5, "magnetic_order": "none"}, "notes_on_the_results": {"notes": ["Within 1.5 eV of the Fermi level the density of states, per eV and atom and averaged over about 0.1 eV, is highest (2.21) at +1.10 eV. It stays above half of that from +0.93 to +1.48 eV. Within 1.5 eV of the Fermi level it is lowest (0.22) at −0.60 eV."]}, "run_times": {"this_property": ["Our DFT code, r²SCAN+rVV10 single point with density of states (37 atoms, 4×4×4 k-mesh, 7×7×7 k-mesh for the density of states): 10 min on 16 vCPUs (AMD EPYC)."]}}